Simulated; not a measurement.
{"formula": "Tl5Te2At", "space_group": "I4/mcm", "property": "electric field gradients and quadrupole couplings", "method": {"name": "r²SCAN+rVV10", "program": "dft", "known_error": "In our tests on 74 crystals, 83 quadrupole couplings of various elements lay typically 10% from the measured ones, and within 25% four times in five, though small ones can be far off."}, "notes": ["The gradients are for atoms at rest. Vzz is the tensor's principal value of largest size. A site's number counts its element's sites in the structure's order.", "Spin–orbit coupling is left out, which can move the gradients at and beside Tl, Te and At. In our tests it moved some heavy elements' by next to nothing, and Bi's in Bi₂Se₃ by over half.", "We haven't compared a gradient at Tl1, Tl2 and At with measurement, so the known error doesn't cover it.", "The remaining notes are on the crystal's structure and ground state.", "Nearly all the compounds of At from which the hull is built are copies of like elements' compounds, so a missing competing phase is likelier than usual.", "Spin–orbit coupling, left out unless a result names it, is strong in At. In our r²SCAN tests it raised four astatides' formation energies by 0.2 eV per At atom, lowered KAtF₄'s by as much, and narrowed the astatides' gaps by up to 0.9 eV.", "The ground state's two gaps alone don't show whether spin–orbit coupling has inverted the bands.", "With spin–orbit coupling a gap in r²SCAN+rVV10 is usually too narrow, unless the bands are inverted, so it needn't be nearer the real one than the gap without."], "caution": "The crystal's structure or ground state is in some doubt; see the notes after the results.", "values": {"sites": {"Tl1": {"Vzz_1e21_V_per_m2": 6.46, "asymmetry": 0.0}, "Tl2": {"Vzz_1e21_V_per_m2": -11.3, "asymmetry": 0.58}, "Te": {"Vzz_1e21_V_per_m2": 5.59, "asymmetry": 0.09}, "At": {"Vzz_1e21_V_per_m2": 10.7, "asymmetry": 0.0, "Vzz_axis": "along c (towards a neighbouring Tl)"}}}, "structure": {"cell": {"a": 9.056, "c": 13.612}, "sites": [["Tl", "4c", 0, 0, 0], ["Tl", "16l", 0.143, 0.643, 0.1472], ["Te", "8h", 0.3399, 0.8399, 0], ["At", "4a", 0, 0, 0.25]], "relaxed_in": "r²SCAN+rVV10", "starting_structure": "a guess, made by putting other elements into another crystal's structure, with its cell estimated from like compounds, by learned potentials and a fit to DFT's volumes"}, "ground_state": {"method": "r²SCAN+rVV10", "program": "dft", "energy_above_hull_meV_per_atom": 0, "magnetic_order": "none"}, "notes_on_the_results": {"notes": ["By Löwdin's projections, At's p orbital along the axis of Vzz holds 1.64 electrons, and the two across it 1.71 each on average. These counts move charge from anions to cations, so they compare only between sites with like neighbours, and to about 0.03 electron. In our tests an imbalance of under 0.2 electron followed the gradient poorly.", "The remaining notes are on the crystal's structure and ground state.", "In r²SCAN+rVV10, a gap as narrow as this crystal's is often half the real one, or less."]}, "run_times": {"this_property": ["r²SCAN+rVV10 single point with electric field gradients (16 atoms, 75 k-points): 67 s on 4 vCPUs (Intel Xeon).", "r²SCAN+rVV10 single point (16 atoms, 75 k-points): 84 s on 4 vCPUs (Intel Xeon).", "Together these used 10 vCPU-minutes."]}}